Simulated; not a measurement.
{"title": "S dissolved in TiSi, between its sites and at its vacancies", "series": ["Light impurities in TiSi, at Si vacancies", "Light impurities in TiSi, at Ti vacancies", "Light impurities in TiSi, between the sites", "S in silicides, at vacancies", "S in silicides, between the sites"], "method": "Plane-wave PAW DFT in VASP 6.6.1, in a neutral periodic cell of the ideal crystal, of fixed size, with no spin–orbit coupling. The supercells have no spin, though PBEsol tested the guest's main structures for a moment. The learned potentials PET-MAD-S 1.6 and PET-OMat-S 1.0 proposed structures and shaped the optimiser's steps, and give none of the values. r²SCAN relaxed them with quicker settings: a coarse 2×2×2 k-mesh, a smearing of 0.2 eV, a cutoff of 400 eV, and softer PAW datasets, some with fewer semicore shells. Those also gave the guest's force constants, by central differences with the host held still. Its final energies are single points at 500 eV, with the recommended or harder datasets, on a 5×5×5 mesh in the coarse mesh's density (Harris's energy), extrapolated from a smearing of 0.1 eV to none. For those each structure was given any symmetry that it had within 0.1 Å, and stretched to those datasets' lattice, which was relaxed at 800 eV. r²SCAN+rVV10, PBEsol and RPBE gave single points at those structures on the coarse mesh, stretched to each one's own lattice (for r²SCAN+rVV10 only to first order, by the pressure), and take r²SCAN's correction for the mesh and its force constants. Each relaxed its own gases and elements.", "search": "Each potential relaxed the guest from starts all over the crystal and within 2.8 Å of each vacancy, and shook the lowest forms. Forms with a neighbour of another element in the vacancy, and the guest at that neighbour's site, were also sought. r²SCAN screened the unlike low ones by single points, and relaxed the likeliest. A lower form can be missed, and the guest meets no other defect or guest. Twenty random cases were searched again, harder and from another seed but with the same potentials. They gave no lower interstitial, and one trap that was 0.04 eV lower. ", "definitions": "A solution energy is that of putting one guest atom in the crystal, in the lowest form found, and is positive where that costs energy. It's static unless it has the zero-point energies, of the guest and the gas alone. At a vacancy the guest may take the empty site or lie beside it, and the removed atom joins its own pure element (diamond-cubic Si; hexagonal close-packed Ti), so those energies are lower in a crystal that is poor in that element, and the sites are not for one equilibrium. A binding energy is that gained when an interstitial guest meets a vacancy that is already there. A solubility is the guests per host atom in equilibrium with 1 bar of each named gas, for an ideal gas and guests that don't meet. Above about −2 it only says how far the guest's activity must fall for the solution to be dilute, and any compound that the guest forms with the host would cap it. Values at a temperature count the guest's own harmonic vibrations and its equivalent places, but not the host's vibrations, expansion, melting or changes of phase, which can be worth a decade or two. A relaxation volume is the defect's swelling of the crystal at a fixed shape: the rise in the cell's pressure times its volume, over the bulk modulus for an even scaling of the perfect crystal. A free crystal's can differ much where the crystal is anisotropic or its atoms shift under pressure, and a small one even in sign. The strain energy is roughly what the even swelling would release, and hasn't been taken off.", "known_errors": "We found no sound measurement for this sort of guest and host, so these values are unchecked. In tests, a still finer mesh moved solution and binding energies by up to 0.07 eV (6%) in eight cases, harder datasets at 600 eV by up to 0.04 eV (1%) in six, and a self-consistent density moved five solution energies by up to 0.03 eV (1%). Seventeen metals' vacancies were within 3% of a second program's. The fine mesh's own correction can be 0.6 eV (20 to 60%), so the other methods, which borrow it, aren't wholly independent. The cell's size wasn't tested. Relaxation volumes come from the coarse mesh, and were up to 12% off for five interstitials, and probably about 20% for copper's vacancy, though one doubtful test gave 50%.", "host": {"name": "TiSi", "structure": "FeB type", "space_group": "Pnma (62)", "r²SCAN lattice constants, Å": [6.513, 3.634, 4.994], "r²SCAN bulk modulus, under a uniform stretch with no relaxation, GPa": 155, "supercell": "96 sites, about 12 Å or more from their images", "formation energy, eV per atom": {"r²SCAN": -0.8, "r²SCAN+rVV10": -0.82, "PBEsol": -0.85, "RPBE": -0.74}, "r²SCAN mean Bader charges, e": {"Ti": 1.23, "Si": -1.23}}, "forms": {"as an interstitial": {"solution energy, eV": {"from S₂ gas": {"static": {"r²SCAN": 2.43, "r²SCAN+rVV10": 2.25, "PBEsol": 1.77, "RPBE": 2.44}, "with zero-point energies": {"r²SCAN": 2.47, "r²SCAN+rVV10": 2.29, "PBEsol": 1.81, "RPBE": 2.49}}, "from H₂S, leaving H₂": {"static": {"r²SCAN": 3.25, "r²SCAN+rVV10": 3.07, "PBEsol": 2.73, "RPBE": 3.21}, "with zero-point energies": {"r²SCAN": 3.18, "r²SCAN+rVV10": 3.0, "PBEsol": 2.66, "RPBE": 3.15}}}, "agreement": "r²SCAN, r²SCAN+rVV10, PBEsol and RPBE put the static solution energy from S₂ gas from 1.77 to 2.44 eV, a spread of 28% of r²SCAN's value.", "log₁₀ of the solubility in this form": {"under S₂": {"100 °C": {"r²SCAN": -38.7, "r²SCAN+rVV10": -36.3, "PBEsol": -29.7, "RPBE": -38.8}, "400 °C": {"r²SCAN": -23.8, "r²SCAN+rVV10": -22.5, "PBEsol": -18.9, "RPBE": -23.9}, "800 °C": {"r²SCAN": -16.9, "r²SCAN+rVV10": -16.1, "PBEsol": -13.8, "RPBE": -17.0}}, "under H₂S and H₂": {"100 °C": {"r²SCAN": -46.6, "r²SCAN+rVV10": -44.1, "PBEsol": -39.7, "RPBE": -46.2}, "400 °C": {"r²SCAN": -27.2, "r²SCAN+rVV10": -25.8, "PBEsol": -23.3, "RPBE": -27.0}, "800 °C": {"r²SCAN": -18.1, "r²SCAN+rVV10": -17.2, "PBEsol": -15.7, "RPBE": -17.9}}}, "r²SCAN's lowest form": {"form": "The guest lies 1.96 Å from the nearest site, which is one of Ti.", "guest's nearest atoms' distances, Å": {"Ti": [2.23, 2.23, 2.28, 2.28], "Si": [2.44, 2.44, 2.53, 2.58]}, "guest's Bader charge, e": -1.48, "guest's Bader volume, Å³": 15.4, "quanta of the guest's vibrations, meV": [37, 43, 54], "relaxation volume, Å³": 18.1, "strain energy of the fixed cell, eV": 0.11, "atoms around the guest (x y z from it, Å)": "Ti 2.21 0.00 0.26; Ti -1.56 0.00 1.61; Ti -0.41 1.97 -1.09; Ti -0.41 -1.97 -1.09; Si 0.55 1.86 1.47; Si 0.55 -1.86 1.47; Si 1.11 0.00 -2.27; Si -2.30 0.00 -1.17; Si 1.11 0.00 2.89; Si -2.81 1.84 0.32; Si -2.81 -1.84 0.32"}}, "at the Si vacancy": {"lone vacancy's formation energy, eV": {"r²SCAN": 2.84, "r²SCAN+rVV10": 2.94, "PBEsol": 3.0, "RPBE": 2.55}, "solution energy, with the making of the vacancy, eV": {"from S₂ gas": {"static": {"r²SCAN": -0.28, "r²SCAN+rVV10": -0.46, "PBEsol": -0.59, "RPBE": 0.09}, "with zero-point energies": {"r²SCAN": -0.26, "r²SCAN+rVV10": -0.43, "PBEsol": -0.57, "RPBE": 0.11}}, "from H₂S, leaving H₂": {"static": {"r²SCAN": 0.54, "r²SCAN+rVV10": 0.36, "PBEsol": 0.37, "RPBE": 0.86}, "with zero-point energies": {"r²SCAN": 0.45, "r²SCAN+rVV10": 0.27, "PBEsol": 0.29, "RPBE": 0.78}}}, "binding energy, eV": {"static": {"r²SCAN": 5.55, "r²SCAN+rVV10": 5.65, "PBEsol": 5.36, "RPBE": 4.9}, "with zero-point energies": {"r²SCAN": 5.57, "r²SCAN+rVV10": 5.67, "PBEsol": 5.38, "RPBE": 4.92}}, "agreement": "r²SCAN, r²SCAN+rVV10, PBEsol and RPBE put the static binding energy from 4.90 to 5.65 eV, a spread of 14% of r²SCAN's value.", "log₁₀ of the vacancies per host atom that would trap half of the guests": {"100 °C": {"r²SCAN": -75.7, "r²SCAN+rVV10": -77.1, "PBEsol": -73.1, "RPBE": -67.0}, "400 °C": {"r²SCAN": -42.3, "r²SCAN+rVV10": -43.0, "PBEsol": -40.8, "RPBE": -37.4}, "800 °C": {"r²SCAN": -26.8, "r²SCAN+rVV10": -27.3, "PBEsol": -25.9, "RPBE": -23.7}}, "in r²SCAN": {"form": "The guest is on a site of Si, 0.13 Å from its centre.", "guest's nearest atoms' distances, Å": {"Ti": [2.45, 2.49, 2.49, 2.53, 2.53, 2.72, 2.82], "Si": [2.58, 2.58]}, "guest's Bader charge, e": -1.5, "guest's Bader volume, Å³": 18.6, "quanta of the guest's vibrations, meV": [29, 34, 34], "relaxation volume, Å³": -1.3, "strain energy of the fixed cell, eV": 0.0, "atoms around the guest (x y z from it, Å)": "Ti 0.80 0.00 -2.31; Ti 1.72 1.79 0.18; Ti 1.72 -1.79 0.18; Ti -1.48 1.78 -1.00; Ti -1.48 -1.78 -1.00; Si -0.68 1.89 1.61; Si -0.68 -1.89 1.61; Ti 0.77 0.00 2.61; Ti -2.42 0.00 1.44; Si 3.22 0.00 -0.96; Si -3.35 0.00 -0.95"}}, "at the Ti vacancy": {"lone vacancy's formation energy, eV": {"r²SCAN": 3.41, "r²SCAN+rVV10": 3.51, "PBEsol": 3.43, "RPBE": 3.1}, "solution energy, with the making of the vacancy, eV": {"from S₂ gas": {"static": {"r²SCAN": 2.81, "r²SCAN+rVV10": 2.64, "PBEsol": 2.22, "RPBE": 2.76}, "with zero-point energies": {"r²SCAN": 2.84, "r²SCAN+rVV10": 2.67, "PBEsol": 2.25, "RPBE": 2.79}}, "from H₂S, leaving H₂": {"static": {"r²SCAN": 3.62, "r²SCAN+rVV10": 3.45, "PBEsol": 3.19, "RPBE": 3.53}, "with zero-point energies": {"r²SCAN": 3.54, "r²SCAN+rVV10": 3.37, "PBEsol": 3.11, "RPBE": 3.45}}}, "binding energy, eV": {"static": {"r²SCAN": 3.04, "r²SCAN+rVV10": 3.13, "PBEsol": 2.98, "RPBE": 2.78}, "with zero-point energies": {"r²SCAN": 3.05, "r²SCAN+rVV10": 3.14, "PBEsol": 2.99, "RPBE": 2.79}}, "agreement": "r²SCAN, r²SCAN+rVV10, PBEsol and RPBE put the static binding energy from 2.78 to 3.13 eV, a spread of 12% of r²SCAN's value.", "log₁₀ of the vacancies per host atom that would trap half of the guests": {"100 °C": {"r²SCAN": -41.6, "r²SCAN+rVV10": -42.8, "PBEsol": -40.9, "RPBE": -38.2}, "400 °C": {"r²SCAN": -23.3, "r²SCAN+rVV10": -24.0, "PBEsol": -22.9, "RPBE": -21.4}, "800 °C": {"r²SCAN": -14.8, "r²SCAN+rVV10": -15.2, "PBEsol": -14.6, "RPBE": -13.6}}, "in r²SCAN": {"form": "The guest lies 1.21 Å from the nearest site, which is one of Si. Sites with no atom of their own within 0.7 Å: Si (1.2 Å from the guest), Ti (1.4 Å from the guest). An atom of Si (2.2 Å from the guest) lies off the sites, or shares one.", "guest's nearest atoms' distances, Å": {"Si": [2.2], "Ti": [2.51, 2.51, 2.56, 2.56]}, "guest's Bader charge, e": -1.32, "guest's Bader volume, Å³": 19.2, "quanta of the guest's vibrations, meV": [32, 34, 44], "relaxation volume, Å³": 3.2, "strain energy of the fixed cell, eV": 0.0, "atoms around the guest (x y z from it, Å)": "Si 1.01 0.00 1.96; Ti -1.78 1.77 -0.03; Ti -1.78 -1.77 -0.03; Ti 1.42 1.76 -1.20; Ti 1.42 -1.76 -1.20; Si 2.99 0.00 -0.10; Si -0.96 1.82 2.39; Si -0.96 -1.82 2.39; Si -0.92 1.73 -2.54; Si -0.92 -1.73 -2.54; Si 2.34 1.88 1.30; Si 2.34 -1.88 1.30"}}}, "run_times": ["a perfect crystal, relaxed in r²SCAN in VASP, 4 runs (2 to 8 atoms): 74 to 1,187 s each on 32 vCPUs (AMD EPYC, Intel Xeon).", "a perfect crystal, relaxed in PBEsol in VASP, 3 runs (2 to 8 atoms): 35 to 664 s each on 32 vCPUs (AMD EPYC).", "a perfect crystal, relaxed in RPBE in VASP, 3 runs (2 to 8 atoms): 33 to 858 s each on 32 vCPUs (AMD EPYC, Intel Xeon).", "a perfect crystal, relaxed in r²SCAN+rVV10 in VASP, 3 runs (2 to 8 atoms): 77 to 810 s each on 32 vCPUs (AMD EPYC, Intel Xeon).", "a reference gas, relaxed in r²SCAN in VASP, with its vibrations, 3 runs (2 to 3 atoms): 197 to 384 s each on 16 vCPUs (AMD EPYC).", "a reference gas, relaxed in PBEsol in VASP, with its vibrations, 3 runs (2 to 3 atoms): 159 to 232 s each on 16 vCPUs (AMD EPYC).", "a reference gas, relaxed in RPBE in VASP, with its vibrations, 3 runs (2 to 3 atoms): 90 to 222 s each on 16 vCPUs (AMD EPYC, Intel Xeon).", "a reference gas, relaxed in r²SCAN+rVV10 in VASP, with its vibrations, 3 runs (2 to 3 atoms): 550 to 1,131 s each on 16 vCPUs (AMD EPYC, Intel Xeon).", "single points in r²SCAN and r²SCAN+rVV10 in VASP, with Bader charges by critic2, and r²SCAN's levels on the fine mesh, 8 runs (95 to 97 atoms): 2,287 to 7,220 s each on 32 vCPUs (AMD EPYC, Intel Xeon).", "a PBEsol single point in VASP, on the coarse mesh, 8 runs (95 to 97 atoms): 454 to 620 s each on 16 vCPUs (AMD EPYC, Intel Xeon).", "a RPBE single point in VASP, on the coarse mesh, 8 runs (95 to 97 atoms): 429 to 768 s each on 16 vCPUs (AMD EPYC, Intel Xeon).", "a search for forms and paths with the learned potential PET-MAD-S 1.6, which only proposes structures (97 atoms): 685 s on 8 vCPUs (AMD EPYC).", "a search for forms and paths with the learned potential PET-OMat-S 1.0, which only proposes structures (97 atoms): 491 s on 8 vCPUs (AMD EPYC).", "the choice of the next runs, with any further paths from the learned potential PET-MAD-S 1.6, 5 runs: 1 to 2 s each on 4 vCPUs (AMD EPYC, Intel Xeon).", "a r²SCAN single point in VASP, to screen a proposed structure, 45 runs (95 to 97 atoms): 387 to 892 s each on 16 vCPUs (AMD EPYC, Intel Xeon).", "a r²SCAN relaxation in VASP, with the guest's force constants, 4 runs (96 to 97 atoms): 1,211 to 2,856 s each on 32 vCPUs (AMD EPYC, Intel Xeon).", "a r²SCAN search for a saddle in VASP, with the guest's force constants and a descent to its ends, 2 runs (97 atoms): 6,999 to 7,358 s each on 32 vCPUs (AMD EPYC).", "PBEsol single points in VASP, with and without spin, 4 runs (96 to 97 atoms): 1,154 to 1,575 s each on 16 vCPUs (AMD EPYC, Intel Xeon).", "a search for single sites' forms with the learned potential PET-MAD-S 1.6, which only proposes structures, 2 runs (95 atoms): 378 to 454 s each on 4 vCPUs (AMD EPYC).", "a search for single sites' forms with the learned potential PET-OMat-S 1.0, which only proposes structures, 2 runs (95 atoms): 264 to 297 s each on 4 vCPUs (AMD EPYC).", "a r²SCAN relaxation in VASP, 2 runs (95 atoms): 628 to 1,103 s each on 32 vCPUs (AMD EPYC, Intel Xeon).", "a search for the guest's forms at a vacancy with the learned potential PET-MAD-S 1.6, which only proposes structures, 4 runs (96 atoms): 250 to 439 s each on 8 vCPUs (AMD EPYC).", "a search for the guest's forms at a vacancy with the learned potential PET-OMat-S 1.0, which only proposes structures, 2 runs (96 atoms): 146 to 196 s each on 8 vCPUs (AMD EPYC)."]}